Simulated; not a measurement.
{"material": "perovskite SrHfO₃, stress-free", "wanted": "its energy against competing phases", "series": ["perovskite SrMO₃, stress-free: M changes", "perovskite AHfO₃, stress-free: A changes"], "method": "Plane-wave PAW DFT in VASP 6.6.1 (a patched build, r10), at 0 K and without spin, in a neutral periodic cell, Sr₄Hf₄O₁₂. It has a cutoff of 600 eV, mostly the GW potentials, a correction for Pulay stress, and 16 k-points, moved a quarter of a step off Γ. The learned potential PET-MAD searched for distortions from 34 shaken starts, and PBEsol relaxed its lowest minimum. Each functional relaxed the atoms and the lattice itself, and went on downhill wherever a vibration at Γ was unstable, alone or with a strain, whose stiffness was taken from the learned potential. So only distortions with this cell's period were tried. Each other phase has its own search and relaxations, in a cell and on a k-mesh of its own. The ilmenite-type, 4H hexagonal and defect-pyrochlore cells had no test of their vibrations in DFT. HSE06's energies are for the r²SCAN+rVV10 structures, as PBEsol's on a fine k-mesh plus the hybrid's change from it on a coarse one.", "definitions": "A formula unit is that of the undoped host, SrHfO₃, with its share of any added or missing atoms. Energies have no zero-point or thermal part, and no surfaces. A cell's framework is the bonds of the cations on Hf's sites, up to 1.3 times each one's mean length. The cell counts as its phase while it keeps most of the ideal framework's bonds, gains few others, and keeps roughly its shape, so it may be tilted, distorted, or rebuilt around a dopant. Coordinations are Hoppe's effective ones.", "known_errors": ["These energies have no check against measurements for such oxides.", "In four cases, finer k-meshes moved these energies by up to 1.5 meV per formula unit (6% of that difference), and HSE06's by up to 4 meV (1% of that one).", "The learned potential slightly favours polar forms. Of the first 135 cells that were searched again from another seed, two ended lower, by 1 and 4 meV per formula unit. "], "the ilmenite-type phase's energy over the perovskite one's, in meV per formula unit": {"r²SCAN+rVV10": 492.9, "PBEsol": 376.4, "LDA": 428.3, "HSE06": 347.3, "methods_agree_on_the_sign": "yes"}, "the 4H hexagonal phase's energy over the perovskite one's, in meV per formula unit": {"r²SCAN+rVV10": 739.7, "PBEsol": 622.6, "LDA": 705.4, "HSE06": 600.1, "methods_agree_on_the_sign": "yes"}, "the defect-pyrochlore phase's energy over the perovskite one's, in meV per formula unit": {"r²SCAN+rVV10": 1726.1, "PBEsol": 1578.2, "LDA": 1646.5, "HSE06": 1564.7, "methods_agree_on_the_sign": "yes"}, "each_phase_in_r²SCAN+rVV10": {"perovskite": {"space_group": "Pnma", "a_b_c_A": [4.078, 4.078, 4.071], "volume_per_formula_unit_A3": 67.69, "mean_bond_A_and_coordination": {"Sr": [2.687, 8.2], "Hf": [2.078, 6.0]}, "framework's_bonds": {"ideal": 24, "lost": 0, "new": 0}, "largest_shift_from_an_ideal_site_A": 0.41, "HSE06_gap_eV": 5.86}, "ilmenite-type": {"space_group": "R-3", "a_b_c_A": [5.634, 5.634, 15.973], "volume_per_formula_unit_A3": 73.19, "mean_bond_A_and_coordination": {"Sr": [2.507, 5.8], "Hf": [2.092, 5.9]}, "framework's_bonds": {"ideal": 12, "lost": 0, "new": 0}, "largest_shift_from_an_ideal_site_A": 0.11, "HSE06_gap_eV": 6.26}, "4H hexagonal": {"space_group": "P31c", "a_b_c_A": [5.852, 5.852, 9.989], "volume_per_formula_unit_A3": 74.07, "mean_bond_A_and_coordination": {"Sr": [2.569, 5.7], "Hf": [2.084, 5.9]}, "framework's_bonds": {"ideal": 24, "lost": 0, "new": 0}, "largest_shift_from_an_ideal_site_A": 0.93, "HSE06_gap_eV": 5.58}, "defect-pyrochlore": {"space_group": "Fd-3m", "a_b_c_A": [10.638, 10.638, 10.638], "volume_per_formula_unit_A3": 75.25, "mean_bond_A_and_coordination": {"Sr": [2.577, 6.0], "Hf": [2.084, 6.0]}, "framework's_bonds": {"ideal": 24, "lost": 0, "new": 0}, "largest_shift_from_an_ideal_site_A": 0.21, "HSE06_gap_eV": 1.28}}, "run_times": ["a search with the learned potential PET-MAD, 4 runs (10 to 20 atoms): 28 to 64 s each on 16 vCPUs (AMD EPYC).", "PBEsol permittivity and Born charges by perturbation theory in Quantum ESPRESSO (20 atoms): 1,299 s on 16 vCPUs (AMD EPYC).", "PBEsol forces on displaced atoms in Quantum ESPRESSO, 3 runs (20 atoms): 293 to 375 s each on 16 vCPUs (AMD EPYC)."]}